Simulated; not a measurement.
{"formula": "RaAt2", "space_group": "Fm-3m", "property": "relaxed structure and formation energy", "method": {"name": "r²SCAN+rVV10", "program": "our DFT code", "known_error": "On compounds with a large volume per atom in our tests, it missed measured formation enthalpies by 0.06 eV per atom and volumes by 1.7% on average."}, "notes": ["A learned potential took the relaxation's first steps, and DFT finished it. No distortion of lower symmetry was looked for, except any that an order of spins or orbitals brings, so the crystal may be unstable against one.", "The values with spin–orbit coupling rest on a further run, with no atom moved. All the others leave it out. In our tests on six compounds, our DFT code and VASP differed by 0.01 eV per atom on average in the coupling's effect on the formation energy.", "The hull is built from a list of measured and predicted phases of these elements, in the same method. Most of those were relaxed by a learned potential and then loosely by DFT, which in a few left the potential's cell as it was.", "Nearly all the compounds of At and Ra from which the hull is built are copies of like elements' compounds, so a missing competing phase is likelier than usual.", "Spin–orbit coupling, left out unless a result names it, is strong in At. In our r²SCAN tests it raised four astatides' formation energies by 0.2 eV per At atom, lowered KAtF₄'s by as much, and narrowed the astatides' gaps by up to 0.9 eV.", "The gap in r²SCAN+rVV10 is typically 20 to 30% too narrow, by our tests.", "With spin–orbit coupling a gap in r²SCAN+rVV10 is usually too narrow, so it needn't be nearer the real one than the gap without."], "structure": {"cell": {"a": 8.629}, "sites": [["Ra", "4a", 0, 0, 0], ["At", "8c", 0.25, 0.25, 0.25]], "relaxed_in": "r²SCAN+rVV10", "before_relaxation": {"source": "a guess, made by putting other elements into another crystal's structure, with its cell estimated from like compounds, by learned potentials and a fit to DFT's volumes", "space_group": "Fm-3m", "cell": {"a": 8.736}, "sites": [["Ra", "4a", 0, 0, 0], ["At", "8c", 0.25, 0.25, 0.25]]}}, "values": {"formation_energy_eV_per_atom": -1.751, "energy_above_hull_meV_per_atom": 39, "band_gap_eV": 3.07, "gap_is_direct": false, "least_direct_gap_eV": 3.38, "density_g_per_cm3": 6.68, "volume_Å3_per_atom": 53.55, "magnetic_order": "none", "formation_energy_with_spin_orbit_eV_per_atom": -1.611, "band_gap_with_spin_orbit_eV": 2.5, "least_direct_gap_with_spin_orbit_eV": 2.5, "dimensions_of_bonding": 3, "is_polar": false, "nearest_neighbours_Å": {"Ra–At": 3.74}, "neighbours": {"Ra": "8 At at 3.74 Å [RaAt₈ cube]", "At": "4 Ra at 3.74 Å"}, "lowest_mixture_of_other_formulas": [{"formula": "Ra3At5", "space_group": "C2/m", "share_of_atoms": 0.667, "formation_energy_eV_per_atom": -1.615, "structure_is_by_analogy": true}, {"formula": "RaAt3", "space_group": "P2_1/m", "share_of_atoms": 0.333, "formation_energy_eV_per_atom": -1.334, "structure_is_by_analogy": true}], "energy_above_that_mixture_meV_per_atom": -230}, "notes_on_the_results": {"notes": ["The formation energy is relative to bcc Ra and solid At₂ (a calculated form, as the solid has never been made).", "The crystal lies 39 meV per atom above another structure of this formula, one built by analogy with a form of BaI₂, in space group Pnma. That structure has a formation energy of −1.790 eV per atom and 48.1 Å³ per atom, and is listed with 12 atoms in its primitive cell. On its own mesh of k-points, that structure's gap is 3.0 eV in r²SCAN+rVV10.", "The relaxed crystal is itself among the listed phases, one built by analogy with a form of BaCl₂.", "Astatine and radium have no stable isotopes, so this crystal is radioactive.", "No moments survive from a start with parallel spins.", "The band gap is indirect, from X to Γ. The least direct gap lies at Γ."]}, "run_times": {"relaxation_and_ground_state": ["The learned potential PET-MAD, first guess at the structure, which DFT may not use (3 atoms): 17 s on 4 vCPUs (AMD EPYC).", "Our DFT code, r²SCAN+rVV10 single point, 2 runs (3 atoms, 4×4×4 k-mesh): 13 s and 25 s (spin-polarised) on 4 vCPUs (Intel Xeon).", "Our DFT code, r²SCAN+rVV10 relaxation, 2 runs (3 atoms): 25 s (6×6×6 k-mesh, 2 steps) and 2.2 min (4×4×4 k-mesh, 14 steps) on 4 vCPUs (Intel Xeon).", "Our DFT code, r²SCAN+rVV10 single point with band energies, 2 runs (3 atoms, 4×4×4 k-mesh): 12 s (bands at 12 k-points) and 15 s (bands at 32 k-points) on 4 vCPUs (Intel Xeon).", "Our DFT code, r²SCAN+rVV10+SOC single point with band energies (3 atoms, 4×4×4 k-mesh, bands at 8 k-points): 54 s on 4 vCPUs (Intel Xeon).", "Our DFT code, r²SCAN+rVV10+SOC single point with band energies (3 atoms, 4×4×4 k-mesh, with a search for the band edges over many further k-points): 40 s on 16 vCPUs (Intel Xeon).", "Together these used 30 vCPU-minutes."]}}